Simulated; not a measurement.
{"formula": "MgMn4P2", "space_group": "Cmmm", "property": "Bader charges", "method": {"name": "r²SCAN, with Bader's analysis of the density", "program": "our DFT code", "known_error": "In our tests on over 100 crystals, our DFT code's and VASP's mean charges of an element differed by 0.01 e in the median, and by about 0.3 e at most, in perchlorates, where our DFT code's match a calculation with all the electrons."}, "notes": ["Sites are numbered by element in the order of the structure's list, and are given only where an element's atoms differ by 0.05 e or more.", "A Bader charge is not an oxidation state: in a salt it's usually smaller, and in an alloy it also counts how the atoms share the space.", "Our own script averages the atoms' charges, and gives any maximum of the density on a bond between two like atoms of a non-metal or metalloid to those atoms.", "Electrons between the atoms, as in an electride, count as an atom's unless the density has a maximum there.", "The remaining notes are on the crystal's structure and ground state.", "r²SCAN can give a metal moments that are too large, or that the real one lacks, and can choose the wrong order.", "r²SCAN's large moments on Mn made several metals' volumes over 5% too large in our tests."], "values": {"mean_charges_e": {"Mg": 1.59, "Mn": 0.28, "P": -1.36}, "charges_of_unlike_sites_e": {"Mn1": 0.26, "Mn2": 0.31}, "mean_basin_volumes_Å3": {"Mg": 6.8, "Mn": 13.5, "P": 21.8}}, "structure": {"cell": {"a": 4.024, "b": 12.859, "c": 4.029}, "sites": [["Mg", "2a", 0, 0, 0], ["Mn", "4i", 0, 0.3162, 0], ["Mn", "4j", 0, 0.1829, 0.5], ["P", "4j", 0, 0.4128, 0.5]], "relaxed_in": "r²SCAN", "starting_structure": "a guess, made by putting other elements into a known structure and scaling its cell"}, "ground_state": {"method": "r²SCAN", "program": "our DFT code", "energy_above_hull_meV_per_atom": 175, "magnetic_order": "antiferromagnetic"}, "run_times": {"this_property": ["Our DFT code, r²SCAN single point with Bader charges (7 atoms, 864 k-points, spin-polarised): 46 s on 16 vCPUs (AMD EPYC)."]}}